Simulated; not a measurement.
{"property": "the binding of an adsorbed atom to a step, and its effect on the step's energy", "crystal": "bcc W", "terrace": "(110)", "step": "the step along [1-11]", "guest": "N", "series": ["Adsorbed atoms at the step along [1-11] on W(110), by the guest", "N adsorbed at steps, by the surface and its step"], "method": "Plane-wave PAW DFT in VASP 6.6.1, in r²SCAN+rVV10, PBEsol and RPBE, with the datasets N and W_sv (made for PBE), a cutoff of 400 eV and 0.3 eV of first-order Methfessel–Paxton smearing, from which the energies are extrapolated to none. In rVV10, b is 11.95. PBEsol relaxed the atoms, keeping their symmetry, until no force passed 0.019 eV/Å, with rough real-space projectors and 8 k-points in the whole zone. Each method's energy is a single point on that structure, stretched to the method's own bulk lattice, on 18 k-points in PBEsol and as dense a mesh in the others. The runs have no spin. There is no spin–orbit, zero-point or thermal term. No reconstruction was tried, though some real faces and edges have one. The slab is a (5 4 -1) vicinal face of 69 atoms, about 5 layers thick with its lowest 33 atoms held, whose terraces are 11.6 Å wide. It has one guest in each 8.2 Å along the steps. All sites share that cell and k-mesh, and the single points have a dipole correction.", "definitions": "The guest was relaxed from 4 hollow, bridge and top sites in the terrace's middle, and from 8 at the step: the hollows beside its edge or its foot, which is the lower terrace's first bare row, and the edge's bridges and tops. Of those starts, 3 were stopped after at most 15 steps, while still moving and over 0.5 eV above the lowest at the same place. Starts that ended alike are listed once, and one that slid to a repeat of a terrace's site nearer to a step is left out, though it can lie lower. Up to three sites at each place, within 0.15 eV of its lowest, then had each method's single point. No vibrations were calculated, so some sites may be saddles. Sites under the surface, at kinks or in place of a host's atom weren't tried, and may lie lower. The binding is the lowest energy in the terrace's middle less the lowest at the step, so a positive one means that the guest gathers at steps. The ratio of occupancies is the Boltzmann factor of that alone, for dilute guests in equilibrium. The change in the step's energy is for moving one guest from the terraces to each 8.2 Å of step. Distances are PBEsol's, with the edge and the terrace's plane taken at the unrelaxed sites, and neighbours' coordinates are along the step, across it towards the lower terrace, and up from the terrace. A change in the work function is from the clean slab's, is converged only to about 0.04 eV, and is left out where a run's density hadn't settled enough for that.", "known_errors": "This method missed our check against 30 observations of whether a guest gathers at steps, which asked it to beat always guessing steps. The sign of r²SCAN+rVV10's binding was right in 27 of the 29 that it was run on, and PBEsol's and RPBE's in 28 of 30, exactly as many as by that guess. Every wrong sign was that of a binding within about 0.06 eV of zero, and r²SCAN+rVV10's for Fe in Pt compared unlike magnetic states. The test is weak: only two of the observed guests stay on terraces, several were seen as rows and not as single atoms, and it doesn't test the binding's size. Those counts are for our usual k-mesh. On a denser one, r²SCAN+rVV10's binding of S on Cu(100) goes from just under zero to 0.02 eV, which makes that sign wrong too. The cell's size is the largest numerical error that we found. In PBEsol tests of guests on Cu, Mo and Ru, terraces about 1.5 times as wide moved the binding by 0.01 to 0.12 eV, which is 5 to 40% of those over 0.1 eV. From five to seven layers, that of Cu in Mo ranged from 0.30 to 0.35 eV. From five to eight, that of In in Cu fell from 0.13 to 0.09 eV, though on a denser k-mesh only from 0.11 to 0.10. Denser meshes moved four guests' bindings by at most 0.02 eV (17%), but that of S on a thinner slab of Cu(100) from 0.03 to 0.06 eV. For 40 guests on Cu and Ag that we chose for their sensitivity to the mesh, one 1.4 times as dense each way as our usual one moved the bindings by a median of 0.03 eV and by at most 0.05 eV, and those over 0.1 eV by 4 to 30%. On Al, a mesh 1.7 times as dense each way as our usual one moved them by up to 0.05 eV, which took that of Ag from 0.25 to 0.20 eV (20%). Relaxing in each method moved those of In and O on Cu, which have no spin, by under 0.01 eV (5%). In r²SCAN+rVV10 it lowered that of Mo in Cu, whose moment differs between methods, by 0.03 eV (19%). Randomly moved starts found no lower site in four cases.", "binding_to_the_step_eV": {"r²SCAN+rVV10": -0.09, "PBEsol": -0.08, "RPBE": -0.05}, "agreement": "Its sign is too close to tell in at least one method, which is within 0.05 eV of zero.", "lowest_at_the_step": {"r²SCAN+rVV10": "site 2", "PBEsol": "site 2", "RPBE": "site 2"}, "check_of_the_k_mesh": "On the relaxations' mesh, which is about 1.5 times as coarse each way, PBEsol's binding changes by +0 meV (0%), and its energies relative to the terrace by up to 0 meV. The values' own mesh usually errs by much less.", "log10_of_the_ratio_of_the_best_step_site's_occupancy_to_the_best_terrace_site's": {"25 °C": {"r²SCAN+rVV10": -1.5, "PBEsol": -1.4, "RPBE": -0.8}, "200 °C": {"r²SCAN+rVV10": -1.0, "PBEsol": -0.9, "RPBE": -0.5}, "400 °C": {"r²SCAN+rVV10": -0.7, "PBEsol": -0.6, "RPBE": -0.4}}, "change_in_the_step's_energy_at_this_coverage_meV_per_ang": {"r²SCAN+rVV10": 11, "PBEsol": 10, "RPBE": 6}, "clean_step_energy_from_thicker_slabs_meV_per_ang": {"r²SCAN+rVV10": 220, "PBEsol": 209, "RPBE": 180}, "sites": [{"site": 1, "place": "on the terrace", "nearest_atoms": "3 W of the terrace at 1.96 to 2.15 Å", "above_the_terrace's_plane_ang": 1.09, "energy_relative_to_the_lowest_on_the_terrace_eV": {"r²SCAN+rVV10": 0.0, "PBEsol": 0.0, "RPBE": 0.0}, "neighbours_from_the_guest_ang": ["W -1.24 1.05 -1.10", "W 0.59 -1.53 -1.11", "W 1.51 1.06 -1.11", "W -2.16 -1.56 -1.15"]}, {"site": 2, "place": "at the step", "nearest_atoms": "2 W of the edge at 1.98 Å and 1 W of the terrace at 2.04 Å", "beyond_the_edge_ang": -0.84, "above_the_edge_ang": 1.0, "energy_relative_to_the_lowest_on_the_terrace_eV": {"r²SCAN+rVV10": 0.09, "PBEsol": 0.08, "RPBE": 0.05}, "neighbours_from_the_guest_ang": ["W -1.49 0.65 -1.12", "W 1.41 0.81 -1.14", "W 0.29 -1.74 -1.03", "W -2.48 -1.83 -1.11"]}, {"site": 3, "place": "at the step", "nearest_atoms": "1 W of the edge at 1.97 Å and 2 W of the terrace at 1.99 to 2.05 Å", "beyond_the_edge_ang": -1.66, "above_the_edge_ang": 1.06, "energy_above_this_place's_lowest_in_the_relaxations_eV": {"PBEsol": 0.17}}, {"site": 4, "place": "at the step", "nearest_atoms": "2 W of the edge at 1.94 to 1.97 Å and 1 W of the foot at 2.09 Å", "beyond_the_edge_ang": 1.16, "above_the_edge_ang": -0.01, "energy_above_this_place's_lowest_in_the_relaxations_eV": {"PBEsol": 0.22}}, {"site": 5, "place": "at the step", "nearest_atoms": "2 W of the terrace at 1.96 to 1.99 Å and 1 W of the foot at 2.02 Å", "beyond_the_edge_ang": 3.09, "above_the_edge_ang": -1.12, "energy_above_this_place's_lowest_in_the_relaxations_eV": {"PBEsol": 0.35}}, {"site": 6, "place": "at the step", "nearest_atoms": "2 W of the edge at 1.89 Å", "beyond_the_edge_ang": 0.58, "above_the_edge_ang": 1.02, "energy_above_this_place's_lowest_in_the_relaxations_eV": {"PBEsol": 0.36}}, {"site": 7, "place": "at the step", "nearest_atoms": "2 W of the foot at 2.08 to 2.14 Å, 1 W of the terrace at 2.09 Å and 1 W of the edge at 2.12 Å", "beyond_the_edge_ang": 2.1, "above_the_edge_ang": -0.92, "energy_above_this_place's_lowest_in_the_relaxations_eV": {"PBEsol": 0.39}}], "clean_slab_in_PBEsol": {"work_function_eV": 4.7, "atom_of_the_terrace": {"neighbours_within_3.3_ang": 10, "filled_d_states'_centre_relative_to_the_Fermi_level_eV": -2.42}, "atom_of_the_foot": {"neighbours_within_3.3_ang": 12, "filled_d_states'_centre_relative_to_the_Fermi_level_eV": -2.63}, "atom_of_the_edge": {"neighbours_within_3.3_ang": 8, "filled_d_states'_centre_relative_to_the_Fermi_level_eV": -2.23}}, "bulk_lattices_ang": {"r²SCAN+rVV10": {"a": 3.168}, "PBEsol": {"a": 3.156}, "RPBE": {"a": 3.198}}, "run_times": ["r²SCAN+rVV10 fit of a bulk lattice, in VASP (1 atoms): 93 s on 16 vCPUs (AMD EPYC).", "PBEsol fit of a bulk lattice, in VASP (1 atoms): 35 s on 16 vCPUs (AMD EPYC).", "RPBE fit of a bulk lattice, in VASP (1 atoms): 32 s on 16 vCPUs (AMD EPYC).", "PBEsol relaxation of a slab, in VASP (23 atoms): 814 s on 16 vCPUs (AMD EPYC).", "PBEsol relaxation of a slab, in VASP, 9 runs (70 atoms): 908 to 3,311 s each on 32 vCPUs (AMD EPYC, Intel Xeon).", "PBEsol relaxation of a slab, in VASP, which ended unfinished, 4 runs (70 atoms): 1,590 to 2,927 s each on 32 vCPUs (AMD EPYC, Intel Xeon).", "PBEsol single point of a slab, in VASP, 4 runs (69 to 70 atoms): 1,054 to 1,494 s each on 32 vCPUs (AMD EPYC, Intel Xeon).", "r²SCAN+rVV10 single point of a slab, in VASP, 2 runs (70 atoms): 1,713 to 2,266 s each on 32 vCPUs (AMD EPYC).", "RPBE single point of a slab, in VASP, 2 runs (70 atoms): 1,276 to 1,541 s each on 32 vCPUs (AMD EPYC)."]}